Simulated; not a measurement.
{"formula": "BaNpS3", "space_group": "Pnma", "property": "Bader charges", "method": {"name": "r²SCAN+rVV10, with Bader's analysis of the density", "program": "our DFT code", "known_error": "In our tests on over 100 crystals, our DFT code's and VASP's mean charges of an element differed by 0.01 e in the median, and by about 0.3 e at most, in perchlorates, where our DFT code's match a calculation with all the electrons."}, "notes": ["A Bader charge is not an oxidation state: in a salt it's usually smaller, and in an alloy it also counts how the atoms share the space.", "Our own script averages the atoms' charges, and gives any maximum of the density on a bond between two like atoms of a non-metal or metalloid to those atoms.", "The values leave out spin–orbit coupling.", "The remaining notes are on the crystal's structure and ground state.", "A partly filled 5f shell has several states in r²SCAN, and a calculation can end in one that is up to 0.1 eV per atom above the lowest, with another gap and another ranking of the magnetic orders.", "The ground state's moments on neptunium are the spins alone, without the orbital moments that spin–orbit coupling brings. The real moments on neptunium, and their order, may be quite different, or they may vanish.", "r²SCAN puts the filled 5f levels of neptunium too high and the empty ones too low, so the real gap may be much wider than r²SCAN's.", "With spin–orbit coupling a gap in r²SCAN+rVV10 is usually too narrow, so it needn't be nearer the real one than the gap without.", "r²SCAN+rVV10 can choose the wrong magnetic order, or give one to a crystal that really has none."], "values": {"mean_charges_e": {"Ba": 1.52, "Np": 2.04, "S": -1.19}, "mean_basin_volumes_Å3": {"Ba": 27.4, "Np": 18.8, "S": 30.7}}, "structure": {"cell": {"a": 7.437, "b": 10.329, "c": 7.206}, "sites": [["Ba", "4c", 0.0591, 0.25, 0.4841], ["Np", "4a", 0, 0, 0], ["S", "4c", 0.48, 0.25, 0.5869], ["S", "8d", 0.2038, 0.5458, 0.7024]], "relaxed_in": "r²SCAN+rVV10", "starting_structure": "a guess, made by putting other elements into another crystal's structure, and relaxing or resizing it with learned potentials"}, "ground_state": {"method": "r²SCAN+rVV10", "program": "our DFT code", "energy_above_hull_meV_per_atom": 0, "magnetic_order": "ferromagnetic"}, "run_times": {"this_property": ["Our DFT code, r²SCAN+rVV10 single point with Bader charges (20 atoms, 80 k-points, spin-polarised): 5.2 min on 16 vCPUs (Intel Xeon)."]}}